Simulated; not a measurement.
{"series": "Adsorption of oxidants on Ge(111), with one Cl on each top Ge atom", "what_changes": "the oxidant", "about": "These values are gathered from the members' own records, and the series may have further members that aren't given here. A pair of members is compared in the methods that have both. The methods disagree on it if two put it in opposite orders, each by more than any stated margin, and it's otherwise too close to tell if one is within that margin. Signs are counted likewise. A percentage is null where the mean size is within the margin. Agreement between methods doesn't show that they're right.", "quantities": [{"quantity": "adsorption energy, in eV", "methods_and_checks": ["Plane-wave PAW DFT, with one adsorbate in a periodic slab's cell. A learned potential proposed the poses, r²SCAN+rVV10 relaxed the best, and the other functionals took its lowest structure, which they relaxed again on metals and left as it was elsewhere, so another form may be lower in them. Each value is for the lowest structure found in which the adsorbate stays whole, counted from the clean slab and the free adsorbate, and is negative for binding. A member that reacted in every start, or in effect in its lowest structure, is missing. Reactions weren't searched for and no barrier was calculated, so a member with no remark on a lower product may be only metastable too. Members can also differ in their cell, as each one's coverage shows, and unlike surfaces in their slab's thickness and in how fully they're ended."], "members": [{"member": "H2O", "note": "0.8 per nm²; no bond to the surface; its class is unchecked against measurements", "r²SCAN+rVV10": -0.15, "rev-vdW-DF2": -0.12, "RPBE-D3": -0.14, "HSE06-D3": -0.12, "ωB97M-V": -0.12}, {"member": "O2", "note": "0.8 per nm²; no bond to the surface; its class is unchecked against measurements", "r²SCAN+rVV10": -0.09, "rev-vdW-DF2": -0.07, "RPBE-D3": -0.07, "HSE06-D3": -0.07, "ωB97M-V": -0.08}], "agreement": {"margin": 0.05, "all methods": {"on_each_member's_sign": {"agree": 2, "disagree": 0}, "on_each_pair's_order": {"agree": 0, "disagree": 0, "too_close_to_tell": 1}}, "rev-vdW-DF2 against r²SCAN+rVV10": {"on_each_member's_sign": {"agree": 2, "disagree": 0}, "on_each_pair's_order": {"agree": 0, "disagree": 0, "too_close_to_tell": 1}, "mean_difference": 0.025, "mean_absolute_difference_as_percent_of_the_mean_size": 20.8, "mean_absolute_difference_in_changes_between_members_as_percent_of_their_mean_size": 16.7}, "RPBE-D3 against r²SCAN+rVV10": {"on_each_member's_sign": {"agree": 2, "disagree": 0}, "on_each_pair's_order": {"agree": 1, "disagree": 0}, "mean_difference": 0.015, "mean_absolute_difference_as_percent_of_the_mean_size": 12.5, "mean_absolute_difference_in_changes_between_members_as_percent_of_their_mean_size": 16.7}, "HSE06-D3 against r²SCAN+rVV10": {"on_each_member's_sign": {"agree": 2, "disagree": 0}, "on_each_pair's_order": {"agree": 0, "disagree": 0, "too_close_to_tell": 1}, "mean_difference": 0.025, "mean_absolute_difference_as_percent_of_the_mean_size": 20.8, "mean_absolute_difference_in_changes_between_members_as_percent_of_their_mean_size": 16.7}, "ωB97M-V against r²SCAN+rVV10": {"on_each_member's_sign": {"agree": 2, "disagree": 0}, "on_each_pair's_order": {"agree": 0, "disagree": 0, "too_close_to_tell": 1}, "mean_difference": 0.02, "mean_absolute_difference_as_percent_of_the_mean_size": 16.7, "mean_absolute_difference_in_changes_between_members_as_percent_of_their_mean_size": 33.3}}}]}